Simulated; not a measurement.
{"series": "Local modes of Ca_Ga–Si_Ga(0) across hosts", "what_changes": "the host", "about": "These values are gathered from the members' own records, and the series may have further members that aren't given here. A pair of members is compared in the methods that have both. The methods disagree on it if two put it in opposite orders, each by more than any stated margin, and it's otherwise too close to tell if one is within that margin. Signs are counted likewise. A percentage is null where the mean size is within the margin. Agreement between methods doesn't show that they're right.", "quantities": [{"quantity": "the harmonic wavenumber of the highest local vibrational mode of the defect's light atoms and their neighbours, in cm⁻¹", "methods_and_checks": ["Plane-wave PAW DFT in VASP, by finite displacements, in cells of 64 to 224 sites. Each method relaxes the defect itself, on one fixed lattice. A mode counts as local only outside the host's phonon bands, so a defect with none may still vibrate faster than one whose mode lies in a gap between them. Another method's value is for the mode that is highest in r²SCAN, though it may not be that method's own highest. It's r²SCAN's value times their ratio, which may be from a smaller cell or fewer k-points. A small v is a vacancy. For modes of heavier atoms, r²SCAN passed a check against 45 measured lines in semiconductors, with none in an oxide. It found no mode for one. Its harmonic values of the rest were 2.0% off on average and 9% at worst, and its changes between defects in one host were 8% off, with the right sign in 269 of the 270 that were over 3%. HSE06 was about 2% off, and PBEsol and RPBE 3 to 4% too low."], "members": [{"member": "wurtzite GaN", "note": "In r²SCAN it lies 19% above the host's phonon bands. The light atom with the largest share is Si (23%), which is nearest to N at 1.72 Å and N at 1.78 Å.", "r²SCAN": 883.0, "HSE06": 882.0, "PBEsol": 859.0, "RPBE": 876.0}, {"member": "β-Ga₂O₃", "note": "In r²SCAN it lies 22% above the host's phonon bands. The light atom with the largest share is Si (34%), which is nearest to O at 1.61 Å and O at 1.65 Å.", "r²SCAN": 983.0, "HSE06": 989.0, "PBEsol": 958.0, "RPBE": 967.0}], "agreement": {"margin": 10.0, "all methods": {"on_each_member's_sign": {"agree": 2, "disagree": 0}, "on_each_pair's_order": {"agree": 1, "disagree": 0}}, "HSE06 against r²SCAN": {"on_each_member's_sign": {"agree": 2, "disagree": 0}, "on_each_pair's_order": {"agree": 1, "disagree": 0}, "mean_difference": 2.5, "mean_absolute_difference_as_percent_of_the_mean_size": 0.4, "mean_absolute_difference_in_changes_between_members_as_percent_of_their_mean_size": 7.0}, "PBEsol against r²SCAN": {"on_each_member's_sign": {"agree": 2, "disagree": 0}, "on_each_pair's_order": {"agree": 1, "disagree": 0}, "mean_difference": -24.5, "mean_absolute_difference_as_percent_of_the_mean_size": 2.6, "mean_absolute_difference_in_changes_between_members_as_percent_of_their_mean_size": 1.0}, "RPBE against r²SCAN": {"on_each_member's_sign": {"agree": 2, "disagree": 0}, "on_each_pair's_order": {"agree": 1, "disagree": 0}, "mean_difference": -11.5, "mean_absolute_difference_as_percent_of_the_mean_size": 1.2, "mean_absolute_difference_in_changes_between_members_as_percent_of_their_mean_size": 9.0}}}]}